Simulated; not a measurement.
{"formula": "Y3Rh7Pt2", "space_group": "R-3m", "property": "Bader charges", "method": {"name": "r²SCAN, with Bader's analysis of the density", "program": "our DFT code", "known_error": "In our tests on over 100 crystals, our DFT code's and VASP's mean charges of an element differed by 0.01 e in the median, and by about 0.3 e at most, in perchlorates, where our DFT code's match a calculation with all the electrons."}, "notes": ["Sites are numbered by element in the order of the structure's list, and are given only where an element's atoms differ by 0.05 e or more.", "A Bader charge is not an oxidation state: in a salt it's usually smaller, and in an alloy it also counts how the atoms share the space.", "Our own script averages the atoms' charges, and gives any maximum of the density on a bond between two like atoms of a non-metal or metalloid to those atoms.", "Electrons between the atoms, as in an electride, count as an atom's unless the density has a maximum there.", "The values leave out spin–orbit coupling."], "structure": {"cell": {"a": 5.241, "c": 26.245}, "sites": [["Y", "3a", 0, 0, 0], ["Y", "6c", 0, 0, 0.1391], ["Rh", "3b", 0, 0, 0.5], ["Rh", "18h", 0.1658, 0.8342, 0.2495], ["Pt", "6c", 0, 0, 0.3332]], "relaxed_in": "r²SCAN", "starting_structure": "a guess, made by putting other elements into a known structure and scaling its cell"}, "values": {"mean_charges_e": {"Y": 1.76, "Rh": -0.57, "Pt": -0.67}, "charges_of_unlike_sites_e": {"Y1": 1.87, "Y2": 1.71, "Rh1": -0.78, "Rh2": -0.53}, "mean_basin_volumes_Å3": {"Y": 14.6, "Rh": 18.1, "Pt": 18.9}}, "ground_state": {"method": "r²SCAN", "program": "our DFT code", "energy_above_hull_meV_per_atom": 18, "magnetic_order": "none"}, "run_times": {"this_property": ["Our DFT code, r²SCAN single point with Bader charges (12 atoms, 500 k-points): 59 s on 4 vCPUs (Intel Xeon)."]}}